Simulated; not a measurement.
{"material": "Imma Zn₂SnO₄(001) [spinel (100)] on Fd-3m ZnRh₂O₄(100)", "family": "junctions of semiconductors and insulators", "design": {"substrate": "ZnRh2O4", "film": "Zn2SnO4", "fit": 1}, "method": "One abrupt interface between two stoichiometric slabs in vacuum, at 0 K, with the film strained to the substrate. Indices are on the axes of each space group's standard setting. Each crystal was relaxed beforehand in r²SCAN+rVV10 in VASP. The learned potential PET-MAD ranked its faces and endings, and with D3 chose the arrangement, and but for magnetic metals and some other magnets set the film's thinning and inner displacements and each slab's far face, which DFT holds as they are. r²SCAN+rVV10 in our DFT code (PAW, 480 eV, dipole correction) relaxed up to 6 Å on each side of the interface, and the same atoms of each slab alone, for up to three pairs of endings. The values are those of the pair with the highest work of separation less the cost of its two cuts, which is the potential's less what the bare slabs gain in DFT. Band edges are those of the unstrained bulk crystals in HSE06, plus any spin–orbit shift from r²SCAN in VASP, lined up by the atoms' potentials in each slab's middle, and followed to the interface along any field there.", "check_against_measurements": {"summary": "The valence offsets were compared with published measurements on 103 pairs, whatever face was measured, and the conduction offsets on 40, many of them derived from measured gaps. They were 0.91 and 0.93 eV off (root mean square). Half of the valence offsets were within 0.38 eV, but 19 missed by over 1 eV, and the worst by 3.9 eV. Sorted afterwards, those with a face that is said to be made neutral by a partly filled plane, or with a warning of a field, did no better than predicting no change, and those with a gap of over 6 eV were about 1.2 eV off. The work and the dipole are unchecked. About a fifth of the library was added after this comparison: most of its magnets, ordered alloys and semimetals, every crystal of over 24 atoms, and those with Pr, Nd or a noble gas.", "properties": {"valence offset": {"bar": "missed, with a mean error in a change of 0.92 eV, against a bar of 0.35 and 1.76 for predicting no change", "least_change_taken_as_resolved": "0.95 eV"}, "conduction offset": {"bar": "missed, with a mean error in a change of 0.70 eV, against a bar of 0.35 and 1.42 for predicting no change", "least_change_taken_as_resolved": "0.95 eV"}}}, "known_limit": "Our DFT code often warns that a k-mesh, which is shifted off Γ, lacks the crystal's symmetry. For 107 bulk crystals with that warning, the HSE06 gaps were within 0.1 eV of VASP's. Its effect on the slabs is untested.", "warnings": ["Zn₂SnO₄ is a small ordered cell, which stands for a crystal whose mixed atoms are usually disordered. Its gap and band edges may differ from a random one's by a few tenths of an eV.", "Nothing tests how far the two crystals would react in time, or whether this interface could be grown. Other faces, endings or oxygen contents can give very different values."], "caution": "Some of these results are doubtful; see the notes after them.", "substrate": {"formula": "ZnRh2O4", "space_group": "Fd-3m", "lattice_lengths_A": [8.506, 8.506, 8.506], "face": "(100)", "cells_in_the_ending": 1, "outer_planes_before_relaxing": "RhO₂, Zn at 1.1 Å, Rh₂O₄ at 2.2 Å (the cut goes through a plane of Rh₂O₄, and leaves it partly filled, with RhO₂)", "on_the_relaxed_bare_face": "each element's outermost atom lies at a depth of 0.0 Å for O, 0.3 Å for Rh and 1.4 Å for Zn", "hse06_gap_eV": 2.93, "r2scan_rvv10_gap_without_spin_orbit_coupling_eV": 1.38, "spin_orbit_coupling_included": true, "bare_ionisation_energy_eV": 6.65, "bare_electron_affinity_eV": 3.72}, "film": {"formula": "Zn2SnO4", "space_group": "Imma", "lattice_lengths_A": [5.984, 6.236, 8.66], "face": "(001)", "cells_in_the_ending": 1, "outer_planes_before_relaxing": "Zn, Zn₂O₄ at 0.9 Å, Zn at 1.9 Å", "on_the_relaxed_bare_face": "each element's outermost atom lies at a depth of 0.0 Å for Zn, 0.0 Å for O and 2.6 Å for Sn", "note": "The lattice lengths are the unstrained crystal's, and the bare levels the strained film's.", "hse06_gap_eV": 2.82, "r2scan_rvv10_gap_without_spin_orbit_coupling_eV": 1.53, "spin_orbit_coupling_included": true, "bare_ionisation_energy_eV": 6.9, "bare_electron_affinity_eV": 4.09}, "fit": "1 cell of Zn₂SnO₄(001) on 1 of ZnRh₂O₄(100), with [100] along [011], in 36.2 Å² and 161 atoms; the film is strained by +0.5% and −3.5% in the plane and +1.9% along its normal", "values": {"valence_offset_eV": -1.01, "conduction_offset_eV": -1.13, "work_of_separation_J_per_m2": 1.83, "shortest_distance_across_A": 1.87, "interface_dipole_eV": -0.76, "alignment": "staggered (type II), with the lower conduction edge in Zn₂SnO₄ and the higher valence edge in ZnRh₂O₄"}, "standard_errors": {}, "definitions": {"valence_offset_eV": "The film's valence edge less the substrate's.", "conduction_offset_eV": "The film's conduction edge less the substrate's.", "work_of_separation_J_per_m2": "The energy to part the interface into two relaxed slabs, with the film still strained.", "shortest_distance_across_A": "The shortest distance between an atom of the substrate and one of the film.", "interface_dipole_eV": "How far joining raises the film's levels against the substrate's, from where a common vacuum level puts them."}, "search": ["the learned potential PET-MAD, with D3's dispersion, relaxed 32 placings of 2 pairs of endings, and has a work of separation of 1.93 J/m² for this one", "ZnRh₂O₄ ends, before relaxing and in one cell of its face, in RhO₂, Zn at 1.1 Å, Rh₂O₄ at 2.2 Å (the cut goes through a plane of Rh₂O₄, and leaves it partly filled, with RhO₂)", "Zn₂SnO₄ ends, before relaxing and in one cell of its face, in Zn, Zn₂O₄ at 0.9 Å, Zn at 1.9 Å", "Zn₂SnO₄'s indices are on its ordered cell's axes, and its (001) is the (100) face of its parent spinel"], "other_endings": ["in the same DFT with Zn₂SnO₄ ending in Sn₂O₄, Zn at 1.2 Å, Zn₂O₄ at 2.2 Å, which ranks 0.29 J/m² behind: valence offset −0.12 eV, conduction offset −0.24 eV, dipole +0.07 eV and work of separation 1.54 J/m², with a bare ionisation energy of 6.84 eV for Zn₂SnO₄ and O–Rh nearest across (its joined cell's furthest atom, of O, moved 0.46 Å; less sure, for a field in a slab and states deep in a bare slab's gap)"], "bonding": "shortest distance across 1.87 Å (Zn–O, the film's atom first); contacts within 1.17 times their covalent radii and 0.7 Å of both atoms' shortest: Zn–O 5.5 per nm² at 1.87–2.07 Å, O–Rh 2.8 per nm² at 1.98 Å, O–Zn 2.8 per nm² at 2.01 Å", "structure": {"cell_A": [[6.014, 0.0, 0.0], [0.0, 6.014, 0.0], [0.0, 0.0, 64.0]], "symbols": "O Rh O Zn O O Rh Rh O O Zn O O Rh Rh O O Zn O O Rh Rh O O Zn O O Rh Rh O O Zn O O Rh Rh O O Zn O O Rh Rh O O Zn O O Rh Rh O O Zn O O Rh Rh O O Zn O O Rh Rh O O Zn O O Rh Rh O O Zn O Rh O O O Sn Sn O O Zn O O Zn Zn O O Zn O O Sn Sn O O Zn O O Zn Zn O O Zn O O Sn Sn O O Zn O O Zn Zn O O Zn O O Sn Sn O O Zn O O Zn Zn O O Zn O O Sn Sn O O Zn O O Zn Zn O O Zn O O Sn Sn O O Zn O O Zn Zn O O Zn", "substrate_atoms": 77, "positions_from_the_learned_potential_A": [[1.67, 3.44, 7.04], [0.31, 4.63, 7.39], [4.83, 5.68, 7.5], [2.68, 2.93, 8.49], [6.01, 1.28, 9.42], [0.01, 4.56, 9.38], [4.53, 5.96, 9.37], [1.45, 5.94, 9.41], [2.99, 4.58, 9.52], [2.98, 1.32, 9.46], [5.99, 2.85, 10.5], [1.64, 0.0, 11.47], [4.38, 0.01, 11.47], [3.0, 1.5, 11.53], [3.01, 4.51, 11.54], [4.38, 3.0, 11.62], [1.62, 3.0, 11.62], [6.0, 6.01, 12.59], [3.01, 4.39, 13.58], [3.01, 1.62, 13.58], [1.5, 3.01, 13.66], [4.51, 3.01, 13.66], [0.0, 1.62, 13.74], [0.0, 4.39, 13.74], [3.01, 0.0, 14.72], [4.63, 3.01, 15.7], [1.39, 3.01, 15.7], [0.0, 4.51, 15.78], [0.0, 1.5, 15.78], [1.39, 0.0, 15.87], [4.63, 0.0, 15.87], [3.01, 3.01, 16.85], [6.01, 1.39, 17.83], [6.01, 4.63, 17.83], [4.51, 0.0, 17.91], [1.5, 0.0, 17.91], [3.01, 4.63, 17.99], [3.01, 1.39, 17.99], [0.0, 3.01, 18.97], [1.62, 0.0, 19.96], [4.39, 0.0, 19.96], [3.01, 1.5, 20.04], [3.01, 4.51, 20.04], [4.39, 3.01, 20.12], [1.62, 3.01, 20.12], [0.0, 0.0, 21.1], [3.01, 4.39, 22.08], [3.01, 1.62, 22.08], [1.5, 3.01, 22.16], [4.51, 3.01, 22.16], [0.0, 1.62, 22.25], [0.0, 4.39, 22.25], [3.01, 0.0, 23.23], [4.63, 3.01, 24.21], [1.39, 3.01, 24.21], [6.01, 4.51, 24.29], [0.0, 1.5, 24.29], [1.39, 0.0, 24.37], [4.63, 0.0, 24.37], [3.01, 2.99, 25.37], [0.0, 1.36, 26.33], [6.01, 4.62, 26.32], [4.51, 6.0, 26.42], [1.5, 5.99, 26.43], [3.01, 4.63, 26.49], [3.0, 1.36, 26.45], [0.11, 3.02, 27.52], [1.73, 5.95, 28.42], [4.34, 5.98, 28.44], [3.0, 1.47, 28.49], [3.05, 4.42, 28.52], [4.44, 2.97, 28.5], [1.72, 2.96, 28.53], [4.64, 5.96, 30.52], [3.36, 1.5, 30.44], [4.51, 3.15, 30.48], [5.89, 4.53, 30.45], [5.9, 1.53, 56.96], [3.18, 1.54, 56.96], [4.54, 3.03, 56.72], [4.54, 0.04, 56.72], [3.2, 4.54, 56.87], [5.88, 4.54, 56.87], [1.53, 1.53, 55.76], [4.54, 3.13, 54.71], [4.54, 5.95, 54.7], [3.01, 4.54, 54.69], [0.06, 4.54, 54.68], [1.53, 5.98, 54.54], [1.53, 3.11, 54.53], [4.54, 1.54, 53.61], [2.96, 4.54, 52.49], [0.11, 4.54, 52.49], [1.53, 0.03, 52.47], [1.53, 3.04, 52.47], [0.11, 1.53, 52.42], [2.95, 1.54, 52.41], [4.54, 4.54, 51.24], [1.53, 0.12, 50.42], [1.53, 2.95, 50.42], [0.03, 1.54, 50.27], [3.04, 1.54, 50.26], [4.54, 2.95, 50.11], [4.54, 0.12, 50.11], [1.54, 4.54, 49.28], [5.97, 1.53, 48.07], [3.11, 1.54, 48.08], [4.54, 3.04, 48.06], [4.54, 0.03, 48.06], [3.11, 4.54, 48.04], [5.97, 4.54, 48.04], [1.54, 1.53, 46.83], [4.54, 3.13, 46.01], [4.54, 5.95, 46.01], [3.04, 4.54, 45.85], [0.03, 4.54, 45.85], [1.53, 5.95, 45.69], [1.53, 3.13, 45.69], [4.54, 1.54, 44.87], [2.96, 4.54, 43.66], [0.1, 4.54, 43.66], [1.53, 0.03, 43.64], [1.53, 3.04, 43.64], [0.1, 1.54, 43.62], [2.96, 1.53, 43.62], [4.54, 4.54, 42.42], [1.53, 0.12, 41.59], [1.53, 2.95, 41.59], [0.03, 1.54, 41.44], [3.04, 1.54, 41.43], [4.54, 2.95, 41.28], [4.54, 0.12, 41.28], [1.54, 4.54, 40.46], [5.97, 1.53, 39.25], [3.11, 1.54, 39.25], [4.54, 3.04, 39.23], [4.54, 0.03, 39.23], [3.11, 4.54, 39.21], [5.97, 4.54, 39.21], [1.54, 1.53, 38.0], [4.53, 3.14, 37.18], [4.53, 5.95, 37.18], [3.03, 4.55, 37.05], [0.02, 4.55, 37.02], [1.53, 5.96, 36.87], [1.53, 3.14, 36.88], [4.52, 1.54, 36.07], [2.96, 4.55, 34.84], [0.12, 4.54, 34.83], [1.54, 0.04, 34.82], [1.55, 3.03, 34.84], [0.1, 1.54, 34.84], [2.96, 1.54, 34.8], [4.51, 4.6, 33.59], [1.48, 0.14, 32.77], [1.48, 2.88, 32.78], [5.87, 1.57, 32.78], [2.99, 1.52, 32.45], [4.51, 3.01, 32.47], [4.52, 0.18, 32.5], [1.09, 4.51, 31.86]], "relaxed_positions_A": [[1.67, 3.44, 7.04], [0.31, 4.63, 7.39], [4.83, 5.68, 7.5], [2.68, 2.93, 8.49], [6.01, 1.28, 9.42], [0.01, 4.56, 9.38], [4.53, 5.96, 9.37], [1.45, 5.94, 9.41], [2.99, 4.58, 9.52], [2.98, 1.32, 9.46], [5.99, 2.85, 10.5], [1.64, 0.0, 11.47], [4.38, 0.01, 11.47], [3.0, 1.5, 11.53], [3.01, 4.51, 11.54], [4.38, 3.0, 11.62], [1.62, 3.0, 11.62], [6.0, 6.01, 12.59], [3.01, 4.39, 13.58], [3.01, 1.62, 13.58], [1.5, 3.01, 13.66], [4.51, 3.01, 13.66], [0.0, 1.62, 13.74], [0.0, 4.39, 13.74], [3.01, 0.0, 14.72], [4.63, 3.01, 15.7], [1.39, 3.01, 15.7], [0.0, 4.51, 15.78], [0.0, 1.5, 15.78], [1.39, 0.0, 15.87], [4.63, 0.0, 15.87], [3.01, 3.01, 16.85], [6.01, 1.39, 17.83], [6.01, 4.63, 17.83], [4.51, 0.0, 17.91], [1.5, 0.0, 17.91], [3.01, 4.63, 17.99], [3.01, 1.39, 17.99], [0.0, 3.01, 18.97], [1.62, 0.0, 19.96], [4.39, 0.0, 19.96], [3.01, 1.5, 20.04], [3.01, 4.51, 20.04], [4.39, 3.01, 20.12], [1.62, 3.01, 20.12], [0.0, 0.0, 21.1], [3.01, 4.39, 22.08], [3.01, 1.62, 22.08], [1.5, 3.01, 22.16], [4.51, 3.01, 22.16], [0.0, 1.62, 22.25], [0.0, 4.39, 22.25], [3.01, 0.0, 23.23], [4.63, 3.01, 24.21], [1.39, 3.01, 24.21], [6.01, 4.51, 24.29], [0.0, 1.5, 24.29], [1.39, 0.0, 24.37], [4.63, 0.0, 24.37], [3.0, 3.0, 25.34], [0.0, 1.37, 26.33], [6.02, 4.63, 26.33], [4.51, 6.01, 26.42], [1.51, 6.0, 26.43], [3.0, 4.63, 26.47], [3.0, 1.37, 26.45], [0.1, 3.01, 27.46], [1.78, 5.97, 28.41], [4.33, 6.0, 28.44], [3.0, 1.51, 28.5], [3.06, 4.39, 28.52], [4.46, 2.98, 28.54], [1.69, 2.97, 28.51], [4.64, 5.96, 30.51], [3.39, 1.52, 30.43], [4.57, 3.15, 30.53], [5.91, 4.57, 30.47], [5.93, 1.55, 56.96], [3.2, 1.55, 56.96], [4.57, 3.05, 56.72], [4.56, 0.05, 56.72], [3.22, 4.55, 56.88], [5.91, 4.56, 56.88], [1.56, 1.55, 55.77], [4.57, 3.14, 54.71], [4.57, 5.96, 54.71], [3.03, 4.55, 54.69], [0.09, 4.55, 54.69], [1.56, 5.99, 54.54], [1.56, 3.12, 54.54], [4.57, 1.55, 53.62], [2.98, 4.55, 52.5], [0.14, 4.55, 52.5], [1.56, 0.04, 52.48], [1.56, 3.05, 52.48], [0.14, 1.55, 52.42], [2.98, 1.55, 52.42], [4.57, 4.55, 51.25], [1.56, 0.14, 50.43], [1.56, 2.96, 50.43], [0.05, 1.55, 50.27], [3.06, 1.55, 50.27], [4.57, 2.96, 50.11], [4.56, 0.14, 50.11], [1.56, 4.56, 49.29], [5.99, 1.55, 48.08], [3.14, 1.55, 48.08], [4.57, 3.05, 48.06], [4.57, 0.04, 48.06], [3.14, 4.55, 48.04], [6.0, 4.55, 48.04], [1.56, 1.55, 46.84], [4.56, 3.14, 46.01], [4.56, 5.97, 46.01], [3.06, 4.55, 45.86], [0.05, 4.55, 45.85], [1.56, 5.97, 45.7], [1.56, 3.14, 45.7], [4.57, 1.55, 44.88], [2.99, 4.55, 43.67], [0.13, 4.56, 43.67], [1.56, 0.04, 43.65], [1.56, 3.05, 43.65], [0.13, 1.55, 43.63], [2.99, 1.55, 43.63], [4.57, 4.55, 42.42], [1.56, 0.14, 41.6], [1.56, 2.96, 41.6], [0.05, 1.55, 41.44], [3.06, 1.55, 41.44], [4.57, 2.96, 41.28], [4.56, 0.14, 41.28], [1.56, 4.56, 40.46], [5.99, 1.55, 39.25], [3.14, 1.55, 39.26], [4.57, 3.05, 39.23], [4.57, 0.04, 39.23], [3.14, 4.55, 39.22], [6.0, 4.55, 39.22], [1.56, 1.55, 38.01], [4.56, 3.15, 37.19], [4.56, 5.96, 37.19], [3.05, 4.56, 37.05], [0.05, 4.56, 37.02], [1.56, 5.96, 36.88], [1.56, 3.15, 36.88], [4.55, 1.55, 36.07], [2.98, 4.56, 34.85], [0.15, 4.55, 34.84], [1.57, 0.05, 34.83], [1.58, 3.04, 34.84], [0.13, 1.55, 34.84], [2.99, 1.54, 34.81], [4.55, 4.62, 33.61], [1.5, 0.15, 32.78], [1.52, 2.89, 32.79], [5.92, 1.57, 32.76], [3.02, 1.53, 32.47], [4.55, 3.02, 32.5], [4.54, 0.19, 32.5], [1.17, 4.52, 31.83]], "largest_force_eV_per_A": 0.023}, "notes_on_the_results": {"warnings": ["Alone, the slab of ZnRh₂O₄ has states deep in its gap, as a face that isn't fully reconstructed does. Its bare levels, the dipole and the work may therefore be far from a real surface's, and so may the line-up where the crystals hardly bond.", "The joined cell has next to no gap in r²SCAN, so the offsets depend on how the states there are filled.", "The joined cell has rearranged, moving an atom of Zn in ZnRh₂O₄ by 1.7 Å, and another search could end elsewhere."]}, "run_times": ["structure search with the learned potential PET-MAD and D3 (161 atoms): 399 s on 16 vCPUs (AMD EPYC).", "r²SCAN+rVV10 potentials and edges of a bulk crystal in our DFT code, 2 runs (14 atoms): 10 s each on 16 vCPUs (AMD EPYC).", "HSE06 band edges of a bulk crystal in our DFT code, 2 runs (14 atoms): 15 to 31 s each on 16 vCPUs (AMD EPYC, Intel Xeon).", "r²SCAN+rVV10 relaxation of a slab in our DFT code, 5 runs (77 to 161 atoms): 111 to 1,335 s each on 16 vCPUs (AMD EPYC, Intel Xeon).", "r²SCAN+rVV10 single point of a slab in our DFT code, 5 runs (77 to 161 atoms): 47 to 1,821 s each on 16 vCPUs (AMD EPYC, Intel Xeon)."]}